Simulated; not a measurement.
{"formula": "Pb4LaSb3O13", "space_group": "R3m", "property": "band gap", "method": {"name": "HSE06, without phonons or spin–orbit coupling, but for the values that name the coupling", "program": "dft", "known_error": "In our tests on 31 oxides and halides of Zn, Cd, Ga, In, Ge, Sn or Sb, HSE06's gap was nearly always narrower than the measured one, by 0.55 eV on average."}, "notes": ["The change that spin–orbit coupling makes to the gap is from HSE06 made self-consistent with it.", "Coordinates of k are in the reciprocal axes of the conventional cell."], "values": {"band_gap_eV": 2.56, "gap_type": "indirect", "valence_top_at": "zone-boundary point k = (0, 0.5, 1)", "conduction_bottom_at": "Γ", "least_direct_gap_eV": 2.78, "least_direct_gap_at": "Γ", "band_gap_with_spin_orbit_eV": 2.43, "least_direct_gap_with_spin_orbit_eV": 2.66}, "structure": {"cell": {"a": 7.625, "c": 18.889}, "sites": [["Pb", "3a", 0, 0, 0], ["Pb", "9b", 0.1633, 0.8367, 0.8287], ["La", "3a", 0, 0, 0.4972], ["Sb", "9b", 0.1674, 0.8326, 0.3325], ["O", "3a", 0, 0, 0.8797], ["O", "9b", 0.1312, 0.8688, 0.6751], ["O", "9b", 0.1619, 0.8381, 0.4372], ["O", "9b", 0.1801, 0.8199, 0.2302], ["O", "9b", 0.2036, 0.7964, 0.9948]], "relaxed_in": "r²SCAN", "starting_structure": "a guess, made by putting other elements into another crystal's structure, and relaxing or resizing it with learned potentials"}, "ground_state": {"method": "r²SCAN", "program": "dft", "energy_above_hull_meV_per_atom": 3, "band_gap_eV": 1.96, "band_gap_with_spin_orbit_eV": 1.83, "magnetic_order": "none"}, "run_times": {"this_property": ["HSE06 single point with band energies, 2 runs (21 atoms): 27 s (16 k-points, bands at 1 k-point) and 59 s (3×3×3 k-mesh, bands at 4 k-points) on 16 vCPUs (Intel Xeon).", "HSE06+SOC single point with band energies (21 atoms, 16 k-points, bands at 1 k-point): 3.1 min on 32 vCPUs (Intel Xeon).", "Together these used 2.0 vCPU-hours."]}}